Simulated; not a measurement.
{"property": "the segregation of a surface solute to a step, and its effect on the step's energy", "crystal": "bcc Mo", "terrace": "(110)", "step": "the step along [1-11]", "guest": "Zn", "series": ["Solutes at the step along [1-11] on Mo(110), by the guest", "Zn as a solute at steps, by the surface and its step"], "method": "Plane-wave PAW DFT in VASP 6.6.1, in r²SCAN+rVV10, PBEsol and RPBE, with the datasets Zn and Mo_pv (made for PBE), a cutoff of 400 eV and 0.3 eV of first-order Methfessel–Paxton smearing, from which the energies are extrapolated to none. In rVV10, b is 11.95. PBEsol relaxed the atoms, keeping their symmetry, until no force passed 0.018 eV/Å, with rough real-space projectors and 8 k-points in the whole zone. Each method's energy is a single point on that structure, stretched to the method's own bulk lattice, on 18 k-points in PBEsol and as dense a mesh in the others. The runs have no spin. There is no spin–orbit, zero-point or thermal term. No reconstruction was tried, though some real faces and edges have one. The slab is a (5 4 -1) vicinal face of 69 atoms, about 5 layers thick with its lowest 33 atoms held, whose terraces are 11.5 Å wide. It has one guest in each 8.1 Å along the steps. All sites share that cell and k-mesh, and the single points have a dipole correction.", "definitions": "The guest took the place of one Mo atom in the top layer: in the terrace's middle, in the step's edge, or in its foot, which is the lower terrace's first bare row. It was also added against the step, where the next row would begin, and in each sort of hollow in the terrace's middle. Those slabs have one more Mo atom, which is counted at the bulk metal's energy, as if it came from a kink. Deeper sites, kinks and pairs of guests weren't tried, and any of them may lie lower. The binding is the lowest energy in the terrace's middle less the lowest at the step, so a positive one means that the guest gathers at steps. The ratio of occupancies is the Boltzmann factor of that alone, for dilute guests in equilibrium. The change in the step's energy is for moving one guest from the terraces to each 8.1 Å of step. Distances are PBEsol's, with the edge and the terrace's plane taken at the unrelaxed sites, and neighbours' coordinates are along the step, across it towards the lower terrace, and up from the terrace. A change in the work function is from the clean slab's, is converged only to about 0.04 eV, and is left out where a run's density hadn't settled enough for that.", "known_errors": "This method missed our check against 30 observations of whether a guest gathers at steps, which asked it to beat always guessing steps. The sign of r²SCAN+rVV10's binding was right in 27 of the 29 that it was run on, and PBEsol's and RPBE's in 28 of 30, exactly as many as by that guess. Every wrong sign was that of a binding within about 0.06 eV of zero, and r²SCAN+rVV10's for Fe in Pt compared unlike magnetic states. The test is weak: only two of the observed guests stay on terraces, several were seen as rows and not as single atoms, and it doesn't test the binding's size. Those counts are for our usual k-mesh. On a denser one, r²SCAN+rVV10's binding of S on Cu(100) goes from just under zero to 0.02 eV, which makes that sign wrong too. The cell's size is the largest numerical error that we found. In PBEsol tests of guests on Cu, Mo and Ru, terraces about 1.5 times as wide moved the binding by 0.01 to 0.12 eV, which is 5 to 40% of those over 0.1 eV. From five to seven layers, that of Cu in Mo ranged from 0.30 to 0.35 eV. From five to eight, that of In in Cu fell from 0.13 to 0.09 eV, though on a denser k-mesh only from 0.11 to 0.10. Denser meshes moved four guests' bindings by at most 0.02 eV (17%), but that of S on a thinner slab of Cu(100) from 0.03 to 0.06 eV. For 40 guests on Cu and Ag that we chose for their sensitivity to the mesh, one 1.4 times as dense each way as our usual one moved the bindings by a median of 0.03 eV and by at most 0.05 eV, and those over 0.1 eV by 4 to 30%. On Al, a mesh 1.7 times as dense each way as our usual one moved them by up to 0.05 eV, which took that of Ag from 0.25 to 0.20 eV (20%). Relaxing in each method moved those of In and O on Cu, which have no spin, by under 0.01 eV (5%). In r²SCAN+rVV10 it lowered that of Mo in Cu, whose moment differs between methods, by 0.03 eV (19%). Randomly moved starts found no lower site in four cases.", "binding_to_the_step_eV": {"r²SCAN+rVV10": 0.28, "PBEsol": 0.27, "RPBE": 0.24}, "agreement": "The methods agree on its sign, and their range is 17% of their mean.", "energies_relative_to_that_in_the_terrace_eV": {"in the edge": {"r²SCAN+rVV10": -0.28, "PBEsol": -0.27, "RPBE": -0.24}, "in the foot": {"r²SCAN+rVV10": 0.75, "PBEsol": 0.72, "RPBE": 0.72}, "added against the step": {"r²SCAN+rVV10": -0.19, "PBEsol": -0.2, "RPBE": -0.22}, "added on the terrace": {"r²SCAN+rVV10": 0.5, "PBEsol": 0.45, "RPBE": 0.31}}, "lowest_at_the_step": {"r²SCAN+rVV10": "in the edge", "PBEsol": "in the edge", "RPBE": "in the edge, or added against the step, within 0.05 eV"}, "check_of_the_k_mesh": "On the relaxations' mesh, which is about 1.5 times as coarse each way, PBEsol's binding changes by +45 meV (17%), and its energies relative to the terrace by up to 48 meV. The values' own mesh usually errs by much less.", "log10_of_the_ratio_of_the_best_step_site's_occupancy_to_the_best_terrace_site's": {"25 °C": {"r²SCAN+rVV10": 4.8, "PBEsol": 4.5, "RPBE": 4.0}, "200 °C": {"r²SCAN+rVV10": 3.0, "PBEsol": 2.8, "RPBE": 2.5}, "400 °C": {"r²SCAN+rVV10": 2.1, "PBEsol": 2.0, "RPBE": 1.8}}, "change_in_the_step's_energy_at_this_coverage_meV_per_ang": {"r²SCAN+rVV10": -34, "PBEsol": -33, "RPBE": -29}, "clean_step_energy_from_thicker_slabs_meV_per_ang": {"r²SCAN+rVV10": 179, "PBEsol": 168, "RPBE": 142}, "sites": [{"site": 1, "place": "in the terrace", "nearest_atoms": "6 Mo of the terrace at 2.76 to 3.10 Å and 4 Mo beneath the surface at 2.82 to 3.18 Å", "above_the_terrace's_plane_ang": 0.1, "energy_relative_to_that_in_the_terrace_eV": {"r²SCAN+rVV10": 0.0, "PBEsol": 0.0, "RPBE": 0.0}, "change_in_the_work_function_eV": {"PBEsol": 0.0}, "neighbours_from_the_guest_ang": ["Mo 0.98 2.57 -0.23", "Mo -0.91 -2.61 -0.20", "Mo -2.77 -0.04 -0.19", "Mo 2.77 0.05 -0.20", "Mo 0.91 -1.28 -2.34", "Mo -0.90 1.27 -2.34", "Mo -1.76 2.47 -0.23", "Mo 1.81 -2.51 -0.20", "Mo -1.78 -1.26 -2.30", "Mo 1.79 1.26 -2.30"]}, {"site": 2, "place": "in the edge", "nearest_atoms": "2 Mo beneath the surface at 2.66 to 3.05 Å, 2 Mo of the foot at 2.72 to 3.04 Å, 2 Mo of the terrace at 2.74 to 3.03 Å and 2 Mo of the edge at 2.77 to 2.78 Å", "beyond_the_edge_ang": -0.07, "above_the_edge_ang": -0.07, "energy_relative_to_that_in_the_terrace_eV": {"r²SCAN+rVV10": -0.28, "PBEsol": -0.27, "RPBE": -0.24}, "change_in_the_work_function_eV": {"PBEsol": -0.01}, "neighbours_from_the_guest_ang": ["Mo 0.87 -1.23 -2.19", "Mo -0.95 1.39 -2.14", "Mo -0.96 -2.56 -0.04", "Mo 2.77 -0.03 -0.12", "Mo -2.77 -0.06 -0.12", "Mo 1.77 -2.46 -0.07", "Mo 1.76 1.33 -2.09", "Mo -1.83 -1.19 -2.13"]}, {"site": 3, "place": "in the foot", "nearest_atoms": "2 Mo of the edge at 2.71 to 2.94 Å, 2 Mo of the terrace at 2.71 to 2.95 Å, 2 Mo of the foot at 2.72 to 2.78 Å and 5 Mo beneath the surface at 2.76 to 3.24 Å", "beyond_the_edge_ang": 1.43, "above_the_edge_ang": -2.06, "energy_relative_to_that_in_the_terrace_eV": {"r²SCAN+rVV10": 0.75, "PBEsol": 0.72, "RPBE": 0.72}, "change_in_the_work_function_eV": {"PBEsol": 0.0}, "neighbours_from_the_guest_ang": ["Mo 1.04 -1.62 1.91", "Mo 1.05 2.49 -0.25", "Mo -2.71 -0.12 -0.15", "Mo -0.86 1.14 -2.35", "Mo 2.78 -0.12 -0.11", "Mo -0.85 -2.67 -0.17", "Mo 0.95 -1.40 -2.37", "Mo -1.73 -1.51 1.84", "Mo -1.71 2.39 -0.24", "Mo 1.84 1.13 -2.32", "Mo -1.75 -1.39 -2.35", "Mo 1.85 -2.69 -0.18"]}, {"site": 4, "place": "added against the step", "nearest_atoms": "2 Mo of the foot at 2.57 to 2.91 Å, 2 Mo of the terrace at 2.70 to 3.07 Å and 2 Mo of the edge at 2.72 to 3.05 Å", "beyond_the_edge_ang": 2.45, "above_the_edge_ang": -0.16, "energy_relative_to_that_in_the_terrace_eV": {"r²SCAN+rVV10": -0.19, "PBEsol": -0.2, "RPBE": -0.22}, "change_in_the_work_function_eV": {"PBEsol": 0.01}, "neighbours_from_the_guest_ang": ["Mo 0.92 -1.18 -2.08", "Mo -0.91 1.41 -2.11", "Mo -0.93 -2.56 0.02", "Mo -1.82 -1.12 -1.98", "Mo 1.77 -2.49 -0.01", "Mo 1.79 1.37 -2.09"]}, {"site": 5, "place": "added on the terrace", "nearest_atoms": "3 Mo of the terrace at 2.59 to 2.81 Å", "above_the_terrace's_plane_ang": 1.92, "energy_relative_to_that_in_the_terrace_eV": {"r²SCAN+rVV10": 0.5, "PBEsol": 0.45, "RPBE": 0.31}, "change_in_the_work_function_eV": {"PBEsol": -0.16}, "neighbours_from_the_guest_ang": ["Mo -1.13 1.15 -2.03", "Mo 0.76 -1.45 -2.03", "Mo 1.64 1.15 -1.97", "Mo -1.96 -1.42 -1.97"]}], "clean_slab_in_PBEsol": {"work_function_eV": 4.45, "atom_of_the_terrace": {"neighbours_within_3.3_ang": 10, "filled_d_states'_centre_relative_to_the_Fermi_level_eV": -2.32}, "atom_of_the_foot": {"neighbours_within_3.3_ang": 12, "filled_d_states'_centre_relative_to_the_Fermi_level_eV": -2.53}, "atom_of_the_edge": {"neighbours_within_3.3_ang": 8, "filled_d_states'_centre_relative_to_the_Fermi_level_eV": -2.2}}, "bulk_lattices_ang": {"r²SCAN+rVV10": {"a": 3.149}, "PBEsol": {"a": 3.128}, "RPBE": {"a": 3.174}}, "run_times": ["r²SCAN+rVV10 fit of a bulk lattice, in VASP (1 atoms): 108 s on 16 vCPUs (AMD EPYC).", "PBEsol fit of a bulk lattice, in VASP (1 atoms): 34 s on 16 vCPUs (AMD EPYC).", "RPBE fit of a bulk lattice, in VASP (1 atoms): 27 s on 16 vCPUs (Intel Xeon).", "PBEsol relaxation of a slab, in VASP (23 atoms): 602 s on 16 vCPUs (AMD EPYC).", "PBEsol relaxation of a slab, in VASP, 5 runs (69 to 70 atoms): 862 to 2,013 s each on 32 vCPUs (AMD EPYC, Intel Xeon).", "PBEsol single point of a slab, in VASP, 7 runs (69 to 70 atoms): 595 to 1,593 s each on 32 vCPUs (AMD EPYC, Intel Xeon).", "r²SCAN+rVV10 single point of a slab, in VASP, 5 runs (69 to 70 atoms): 1,335 to 2,105 s each on 32 vCPUs (AMD EPYC, Intel Xeon).", "RPBE single point of a slab, in VASP, 5 runs (69 to 70 atoms): 914 to 1,331 s each on 32 vCPUs (AMD EPYC)."]}